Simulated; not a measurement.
{"formula": "LaMgCuP2", "space_group": "P3m1", "property": "band gap", "method": {"name": "HSE06, without phonons or spin–orbit coupling, but for the values that name the coupling", "program": "dft", "known_error": "In our tests on 80 compounds of Cu or Ag, HSE06 missed the measured gap by 0.35 eV on average, and was usually too narrow."}, "values": {"band_gap_eV": 1.04, "gap_type": "indirect", "valence_top_at": "Γ", "conduction_bottom_at": "L", "least_direct_gap_eV": 1.82, "least_direct_gap_at": "L", "band_gap_with_spin_orbit_eV": 1.03}, "structure": {"cell": {"a": 4.147, "c": 6.924}, "sites": [["La", "1a", 0, 0, 0], ["Mg", "1b", "1/3", "2/3", 0.4027], ["Cu", "1c", "2/3", "1/3", 0.6588], ["P", "1b", "1/3", "2/3", 0.7597], ["P", "1c", "2/3", "1/3", 0.2787]], "relaxed_in": "r²SCAN", "starting_structure": "a guess, made by putting other elements into another crystal's structure, and relaxing or resizing it with learned potentials"}, "ground_state": {"method": "r²SCAN", "program": "dft", "energy_above_hull_meV_per_atom": 0, "band_gap_eV": 0.72, "magnetic_order": "none"}, "notes_on_the_results": {"notes": ["The gap with spin–orbit coupling is HSE06's, less the 0.01 eV that the coupling takes from the gap in r²SCAN on this structure."]}, "run_times": {"this_property": ["HSE06 single point with band energies (5 atoms, 196 k-points, bands at 2 k-points): 21 s on 16 vCPUs (AMD EPYC).", "r²SCAN+SOC single point with band energies (5 atoms, 196 k-points, with a search for the band edges over many further k-points): 12 s on 16 vCPUs (AMD EPYC).", "Together these used 8.8 vCPU-minutes.", "Of these, the runs added for a study of the band edges with spin–orbit coupling (methods run: r²SCAN+SOC) used 3.2 vCPU-minutes.", "A calculation may also rest on runs that weren't added for it."]}}